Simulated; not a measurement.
{"what": "One Ne atom of 25 eV hits bare α-quartz SiO₂(0001), closed by siloxane bridges, along the normal, as an ion from a plasma would", "aimed_at": "a point 0.1 Å from the highest Si atom", "series": "Other records change one of the energy, the projectile, the angle, the aim and the surface.", "method": "Born–Oppenheimer dynamics on r²SCAN forces from plane-wave PAW DFT in VASP, at a cutoff of 400 eV, with the PAW files Si_GW, O_GW_new, H_GW and Ne_GW, the Γ point, Gaussian smearing of 0.08 eV and no dipole correction. Our script moved the atoms by velocity Verlet, with a varying time step. The slab was relaxed in r²SCAN, to forces of 0.03 eV/Å, and starts at rest, with no thermal or zero-point motion. The Ne arrives as a neutral atom with 25 eV far from the surface, and stands for an ion that has been neutralised on its way in. The atoms at the slab's back are on weak springs, with friction and a mass of at least 16 daltons, so that they take up the shock as a deep solid would. Atoms over 4.8 Å to the side of the first contact have a weaker friction, which takes up what would have spread sideways, unless the projectile has touched them or they're off their sites. Spin-polarised states are tried as atoms come loose. They're also tried every 70 steps while a bond is broken. If a trial's state is lower, and the atom or group that gains the moment is loose, that gets the difference back as motion, having been pulled back by too high a state. Otherwise the difference is lost. Whatever comes clear of the slab is taken out of the cell, and its energy is corrected for the rest of its way by calculating it and the slab apart. The run ends 60 fs after the last atom had 1 eV or was on its way out, or at a limit of time or steps. It goes on for up to 510 fs after the hardest collision while a halogen, or a projectile heavier than He, is driven in and most of the energy is potential, since it may then rebound. If a bond has changed, an atom other than H is over 2 Å from its place, or the slab has gained or lost an atom, it's then relaxed with its back held, which is a sudden quench.", "surface": "The slab was cut from the bulk crystal, with five planes of Si. Its lowest layers are held at the bulk's places, and their cut bonds are capped with OH. Its top was annealed with the learned potential PET-MAD-S 1.6, and r²SCAN+rVV10 then chose among several forms. Its highest filled level lies at its back. The cell is Si₃₅O₇₇H₁₄, over 144 Å², and 7.9 Å thick. Here only 49 atoms count as its back, and the rest are free.", "known_errors": "This is one trajectory, and no yield or mean. The first collision changes smoothly with the aim and the energy, but what leaves and what damage stays can change wholly with a shift of a few tenths of an Å, as a real surface's vibrations would bring. The surface is undamaged, where one under a plasma is soon disordered. The electrons stay in their ground state, so an ion's neutralisation energy and any heating of the electrons are left out. Along the part of its path that lies no more than 1 Å outside the slab, Lindhard and Scharff's formula puts the projectile's loss to them at 0.3 eV (1% of its energy), which is only a rough guide for so slow an atom, and ignores the slab's gap, which should lessen it. The usual cells' sizes and frictions were tested with the learned potential NEP89 and a ZBL repulsion, on 780 impacts of Ar at 25 to 75 eV on 13 surfaces, against cells of about 800 to 1,500 atoms, which for the amorphous ones were wider but no deeper. The projectile's fate was the same in 97%, and the energy that it kept differed by a mean 0.4% of the impact's. Where either cell lost an atom off its top, both lost as many in about 70%. The counts of broken bonds differed by 28% of their mean. This sort of impact hasn't been checked against measurements.", "depths": "Depths count down from the host's top, which is the highest atom of its own elements in the slab at rest, outside any loose molecule, and are negative above that. Bonds are judged by distance.", "first_atoms_near_the_line_of_flight_in_r²SCAN": [{"atom": "O", "depth_Å": 0.0, "off_the_line_by_Å": 1.57, "bonded_to": "2 Si", "its_shortest_bond_Å": 1.61, "Bader_charge_e": -1.6}, {"atom": "O", "depth_Å": 0.06, "off_the_line_by_Å": 1.51, "bonded_to": "2 Si", "its_shortest_bond_Å": 1.6, "Bader_charge_e": -1.6}, {"atom": "Si", "depth_Å": 0.63, "off_the_line_by_Å": 0.1, "bonded_to": "4 O", "its_shortest_bond_Å": 1.61, "Bader_charge_e": 3.21}, {"atom": "O", "depth_Å": 0.24, "off_the_line_by_Å": 1.47, "bonded_to": "2 Si", "its_shortest_bond_Å": 1.61, "Bader_charge_e": -1.61}], "outcome_in_r²SCAN": "The Ne is reflected, and keeps 5.88 eV (23.5% of its energy). Nothing else leaves within 291 fs. No bond is left broken or new.", "the_trajectory_in_r²SCAN": {"fs": 291, "steps": 146, "the_projectile's_greatest_depth_Å": -0.4, "its_closest_approaches_Å": {"O": 1.67, "Si": 1.18}, "what_came_clear": [{"what": "Ne", "through": "the top", "clear_after_fs": 48, "kinetic_energy_far_away_eV": 5.88, "degrees_from_the_normal": 12, "turned_by_degrees": 168, "cost_of_the_rest_of_its_way_when_taken_out_eV": 0.01}], "greatest_kinetic_energy_of_one_of_the_slab's_atoms_eV": {"Si": {"in_the_trajectory": 6.45, "from_a_head-on_collision_of_two_free_atoms": 24.33}, "O": {"in_the_trajectory": 5.94, "from_a_head-on_collision_of_two_free_atoms": 24.67}}, "where_the_energy_is_at_the_end_eV": {"the_motion_of_all_that_left": 5.88, "the_motion_of_all_that_stayed": 5.11, "potential_energy": 5.9, "taken_up_by_friction": 8.33, "lost_by_the_total's_error": -0.22}, "some_steps": {"columns": ["fs", "the projectile's depth, Å", "its kinetic energy, eV", "its nearest atom, Å", "the slab's kinetic energy, eV", "the potential energy, eV"], "rows": [[0.8, -2.67, 25.01, "O 3.10", 0.0, 0.0], [5.0, -2.02, 24.85, "O 2.56", 0.0, 0.13], [9.3, -1.38, 23.34, "Si 2.01", 0.01, 1.57], [14.5, -0.67, 12.48, "Si 1.33", 0.86, 11.55], [17.5, -0.44, 1.91, "Si 1.18", 4.82, 18.28], [27.0, -0.74, 4.34, "Si 1.97", 11.83, 8.67], [36.2, -1.37, 5.75, "O 2.67", 10.05, 9.1], [44.9, -2.01, 5.89, "O 3.33", 7.87, 11.1], [85.2, null, null, null, 8.01, 9.9], [253.5, null, null, null, 6.27, 5.85]]}}, "the_hardest_collision": {"about": "The step with the greatest force on the projectile, before anything had left. Its potential energy counts from the slab at rest and the projectile far away, and is a single point in each method on r²SCAN's structures.", "fs": 17.5, "depth_Å": -0.44, "nearest_atom": "Si", "distance_Å": 1.18, "the_projectile's_kinetic_energy_eV": 1.91, "potential_energy_eV": {"r²SCAN": 18.28, "r²SCAN+rVV10": 18.19, "PBEsol": 18.12, "RPBE": 19.41}, "the_methods'_spread": "1.29 eV, which is 5% of the impact's energy", "potential_energy_in_tests_eV": {"r²SCAN with a cutoff of 600 eV": 18.09}}, "starting_structure": {"about": "36 atoms at and beneath the first contact, relaxed in r²SCAN. All places are in Cartesian Å, with x and y from the aim, and z from the host's top. The line of flight crosses x = y = 0 at z = -0.63.", "cell": [[6.439, 11.153, 0.0], [-12.878, 0.0, 0.0], [0.0, 0.0, 21.9]], "r²SCAN_gap_on_these_k-points_eV": 6.5, "atoms": ["O -1.55 0.26 0.00", "O 3.05 -1.33 0.00", "O 2.13 3.45 0.00", "O -0.63 -4.52 0.00", "O 0.44 -1.45 -0.06", "O -0.49 3.33 -0.06", "O -4.16 0.15 -0.06", "O 4.11 1.74 -0.06", "O 0.95 1.12 -0.24", "O -2.74 -2.06 -0.24", "O 1.86 -3.66 -0.24", "O -3.65 2.72 -0.24", "Si -0.09 -0.03 -0.63", "Si 3.59 3.15 -0.63", "Si -1.01 4.75 -0.63", "Si 1.78 -2.10 -0.64", "Si 0.86 2.68 -0.64", "Si -2.82 -0.50 -0.64", "Si 4.51 -1.63 -0.64", "Si 0.83 -4.81 -0.63", "O -0.23 -0.13 -2.25", "O 3.45 3.06 -2.25", "O -1.14 4.65 -2.25", "O 4.37 -1.72 -2.25", "O 1.82 -1.94 -2.27", "O -2.78 -0.34 -2.27", "O 0.90 2.85 -2.27", "Si -1.48 -0.44 -3.23", "Si 2.20 2.74 -3.23", "Si 3.12 -2.04 -3.23", "O -1.49 -1.93 -3.86", "O 2.19 1.26 -3.86", "O -2.41 2.85 -3.86", "O -1.39 0.56 -4.49", "O 3.21 -1.03 -4.49", "Si -1.80 2.00 -5.09"]}, "run_times": ["r²SCAN relaxation in VASP (126 atoms): 1,041 s on 32 vCPUs (AMD EPYC).", "single points of a free atom or molecule in VASP, in several spin states (r²SCAN), 2 runs (1 atoms): 35 to 40 s each on 16 vCPUs (AMD EPYC, Intel Xeon).", "a leg of a r²SCAN trajectory in VASP, 2 runs (127 atoms): 1,572 to 7,284 s each on 32 vCPUs (AMD EPYC).", "single points in VASP (r²SCAN, r²SCAN+rVV10, PBEsol, RPBE), 2 runs (126 to 127 atoms): 199 to 243 s each on 32 vCPUs (AMD EPYC).", "single points of a free atom or molecule in VASP, in several spin states (r²SCAN, r²SCAN+rVV10, PBEsol, RPBE) (1 atoms): 72 s on 16 vCPUs (AMD EPYC).", "r²SCAN single point in VASP, with Bader's charges by critic2 (126 atoms): 209 s on 32 vCPUs (Intel Xeon).", "single point in VASP (r²SCAN), 2 runs (126 to 127 atoms): 157 to 198 s each on 32 vCPUs (AMD EPYC)."]}